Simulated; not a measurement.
{"series": "On fluorinated monoclinic ZrO₂(-111), with 18.0 F per nm², one Zr atom takes one THF after another", "what_changes": "their number", "about": "These values are gathered from the members' own records, and the series may have further members that aren't given here. A pair of members is compared in the methods that have both. The methods disagree on it if two put it in opposite orders, each by more than any stated margin, and it's otherwise too close to tell if one is within that margin. Signs are counted likewise. A percentage is null where the mean size is within the margin. Agreement between methods doesn't show that they're right.", "quantities": [{"quantity": "the energy to take up the last ligand, in eV", "methods_and_checks": ["A model of a step in thermal atomic layer etching. Materials and reagents are varied systematically, so this pair needn't be a known or workable etch. Each value is the energy of its equation's right side less the left, so a large positive one is a very unfavourable step. What isn't in square brackets is a gas. Each gas is the one written molecule, though some would condense or form dimers, as those of Al and Ga do strongly. Plane-wave PAW DFT, with no zero-point terms. Learned potentials proposed the structures, r²SCAN+rVV10 converged them, and any other method is a single point on those. RPBE has no dispersion term, so can put a state that dispersion binds, as it does a large adsorbed molecule, far too high. This sort of step hasn't been checked against measurements on surfaces. With two or more ligands on the atom, one search alone can miss a far lower form. "], "members": [{"member": "1", "note": "[surface] + THF → [Zr with 1 THF]. It starts from a rebuilt surface, 0.85 eV below the prepared one in r²SCAN+rVV10, in which the Zr atom has already come out onto the surface, 6.4 Å from its site, and has 6 F as neighbours. An O and an F have also traded sites 8 Å from that atom, which gives 0.2 eV of that gain. With 1 THF, 1 of the surface's own O has changed site. That state's energy includes this, on which the methods can differ much. THF is tetrahydrofuran. The whole face can rebuild to a lower form. Its own record lists a doubt.", "r²SCAN+rVV10": -1.85, "HSE06-D3(BJ)": -1.79, "rev-vdW-DF2": -1.52, "RPBE": -0.04, "ωB97M-V": -1.95}, {"member": "2", "note": "[Zr with 1 THF] + THF → [Zr with 2 THF]. It starts from a rebuilt surface, 0.85 eV below the prepared one in r²SCAN+rVV10, in which the Zr atom has already come out onto the surface, 6.4 Å from its site, and has 6 F as neighbours. An O and an F have also traded sites 8 Å from that atom, which gives 0.2 eV of that gain. With 1 THF, 1 of the surface's own O has changed site. That state's energy includes this, on which the methods can differ much. With 2 THF, 1 of the surface's own O has changed site. That state's energy includes this, on which the methods can differ much. THF is tetrahydrofuran. The whole face can rebuild to a lower form. Its own record lists a doubt.", "r²SCAN+rVV10": -1.29, "HSE06-D3(BJ)": -1.19, "rev-vdW-DF2": -1.07, "RPBE": -0.07, "ωB97M-V": -1.31}], "agreement": {"margin": 0.03, "all methods but RPBE": {"on_each_member's_sign": {"agree": 2, "disagree": 0}, "on_each_pair's_order": {"agree": 1, "disagree": 0}}, "all methods": {"on_each_member's_sign": {"agree": 2, "disagree": 0}, "on_each_pair's_order": {"agree": 0, "disagree": 0, "too_close_to_tell": 1}}, "HSE06-D3(BJ) against r²SCAN+rVV10": {"on_each_member's_sign": {"agree": 2, "disagree": 0}, "on_each_pair's_order": {"agree": 1, "disagree": 0}, "mean_difference": 0.08, "mean_absolute_difference_as_percent_of_the_mean_size": 5.1, "mean_absolute_difference_in_changes_between_members_as_percent_of_their_mean_size": 7.1}, "rev-vdW-DF2 against r²SCAN+rVV10": {"on_each_member's_sign": {"agree": 2, "disagree": 0}, "on_each_pair's_order": {"agree": 1, "disagree": 0}, "mean_difference": 0.275, "mean_absolute_difference_as_percent_of_the_mean_size": 17.5, "mean_absolute_difference_in_changes_between_members_as_percent_of_their_mean_size": 19.6}, "ωB97M-V against r²SCAN+rVV10": {"on_each_member's_sign": {"agree": 2, "disagree": 0}, "on_each_pair's_order": {"agree": 1, "disagree": 0}, "mean_difference": -0.06, "mean_absolute_difference_as_percent_of_the_mean_size": 3.8, "mean_absolute_difference_in_changes_between_members_as_percent_of_their_mean_size": 14.3}, "RPBE against r²SCAN+rVV10": {"on_each_member's_sign": {"agree": 2, "disagree": 0}, "on_each_pair's_order": {"agree": 0, "disagree": 0, "too_close_to_tell": 1}, "mean_difference": 1.52, "mean_absolute_difference_as_percent_of_the_mean_size": 96.5, "mean_absolute_difference_in_changes_between_members_as_percent_of_their_mean_size": 105.4}}}, {"quantity": "the energy for the atom to leave with its ligands, in eV", "methods_and_checks": ["A model of a step in thermal atomic layer etching. Materials and reagents are varied systematically, so this pair needn't be a known or workable etch. Each value is the energy of its equation's right side less the left, so a large positive one is a very unfavourable step. What isn't in square brackets is a gas. Each gas is the one written molecule, though some would condense or form dimers, as those of Al and Ga do strongly. Plane-wave PAW DFT, with no zero-point terms. Learned potentials proposed the structures, r²SCAN+rVV10 converged them, and any other method is a single point on those. RPBE has no dispersion term, so can put a state that dispersion binds, as it does a large adsorbed molecule, far too high. This sort of step hasn't been checked against measurements on surfaces. With two or more ligands on the atom, one search alone can miss a far lower form. "], "members": [{"member": "1", "note": "[Zr with 1 THF] → [vacancy] + ZrF₄(THF). It starts from a rebuilt surface, 0.85 eV below the prepared one in r²SCAN+rVV10, in which the Zr atom has already come out onto the surface, 6.4 Å from its site, and has 6 F as neighbours. An O and an F have also traded sites 8 Å from that atom, which gives 0.2 eV of that gain. With 1 THF, 1 of the surface's own O has changed site. That state's energy includes this, on which the methods can differ much. The whole face can rebuild to a lower form. Its own record lists a doubt.", "r²SCAN+rVV10": 3.46, "HSE06-D3(BJ)": 3.32, "rev-vdW-DF2": 2.73, "RPBE": 0.44, "ωB97M-V": 3.62}, {"member": "2", "note": "[Zr with 2 THF] → [vacancy] + ZrF₄(THF)₂. It starts from a rebuilt surface, 0.85 eV below the prepared one in r²SCAN+rVV10, in which the Zr atom has already come out onto the surface, 6.4 Å from its site, and has 6 F as neighbours. An O and an F have also traded sites 8 Å from that atom, which gives 0.2 eV of that gain. With 2 THF, 1 of the surface's own O has changed site. That state's energy includes this, on which the methods can differ much. The whole face can rebuild to a lower form. Its own record lists a doubt.", "r²SCAN+rVV10": 3.82, "HSE06-D3(BJ)": 3.73, "rev-vdW-DF2": 3.03, "RPBE": 0.24, "ωB97M-V": 3.99}], "agreement": {"margin": 0.03, "all methods but RPBE": {"on_each_member's_sign": {"agree": 2, "disagree": 0}, "on_each_pair's_order": {"agree": 1, "disagree": 0}}, "all methods": {"on_each_member's_sign": {"agree": 2, "disagree": 0}, "on_each_pair's_order": {"agree": 0, "disagree": 1}}, "HSE06-D3(BJ) against r²SCAN+rVV10": {"on_each_member's_sign": {"agree": 2, "disagree": 0}, "on_each_pair's_order": {"agree": 1, "disagree": 0}, "mean_difference": -0.115, "mean_absolute_difference_as_percent_of_the_mean_size": 3.2, "mean_absolute_difference_in_changes_between_members_as_percent_of_their_mean_size": 13.9}, "rev-vdW-DF2 against r²SCAN+rVV10": {"on_each_member's_sign": {"agree": 2, "disagree": 0}, "on_each_pair's_order": {"agree": 1, "disagree": 0}, "mean_difference": -0.76, "mean_absolute_difference_as_percent_of_the_mean_size": 20.9, "mean_absolute_difference_in_changes_between_members_as_percent_of_their_mean_size": 16.7}, "ωB97M-V against r²SCAN+rVV10": {"on_each_member's_sign": {"agree": 2, "disagree": 0}, "on_each_pair's_order": {"agree": 1, "disagree": 0}, "mean_difference": 0.165, "mean_absolute_difference_as_percent_of_the_mean_size": 4.5, "mean_absolute_difference_in_changes_between_members_as_percent_of_their_mean_size": 2.8}, "RPBE against r²SCAN+rVV10": {"on_each_member's_sign": {"agree": 2, "disagree": 0}, "on_each_pair's_order": {"agree": 0, "disagree": 1}, "mean_difference": -3.3, "mean_absolute_difference_as_percent_of_the_mean_size": 90.7, "mean_absolute_difference_in_changes_between_members_as_percent_of_their_mean_size": 155.6}}}, {"quantity": "the energy of the whole removal from this site, in eV", "methods_and_checks": ["A model of a step in thermal atomic layer etching. Materials and reagents are varied systematically, so this pair needn't be a known or workable etch. Each value is the energy of its equation's right side less the left, so a large positive one is a very unfavourable step. What isn't in square brackets is a gas. Each gas is the one written molecule, though some would condense or form dimers, as those of Al and Ga do strongly. Plane-wave PAW DFT, with no zero-point terms. Learned potentials proposed the structures, r²SCAN+rVV10 converged them, and any other method is a single point on those. RPBE has no dispersion term, so can put a state that dispersion binds, as it does a large adsorbed molecule, far too high. This sort of step hasn't been checked against measurements on surfaces. With two or more ligands on the atom, one search alone can miss a far lower form. "], "members": [{"member": "1", "note": "[surface] + THF → [vacancy] + ZrF₄(THF). It starts from a rebuilt surface, 0.85 eV below the prepared one in r²SCAN+rVV10, in which the Zr atom has already come out onto the surface, 6.4 Å from its site, and has 6 F as neighbours. An O and an F have also traded sites 8 Å from that atom, which gives 0.2 eV of that gain. The whole face can rebuild to a lower form. Its own record lists a doubt.", "r²SCAN+rVV10": 1.61, "HSE06-D3(BJ)": 1.53, "rev-vdW-DF2": 1.2, "RPBE": 0.41, "ωB97M-V": 1.67}, {"member": "2", "note": "[surface] + 2 THF → [vacancy] + ZrF₄(THF)₂. It starts from a rebuilt surface, 0.85 eV below the prepared one in r²SCAN+rVV10, in which the Zr atom has already come out onto the surface, 6.4 Å from its site, and has 6 F as neighbours. An O and an F have also traded sites 8 Å from that atom, which gives 0.2 eV of that gain. The whole face can rebuild to a lower form. Its own record lists a doubt.", "r²SCAN+rVV10": 0.69, "HSE06-D3(BJ)": 0.75, "rev-vdW-DF2": 0.44, "RPBE": 0.13, "ωB97M-V": 0.73}], "agreement": {"margin": 0.03, "all methods but RPBE": {"on_each_member's_sign": {"agree": 2, "disagree": 0}, "on_each_pair's_order": {"agree": 1, "disagree": 0}}, "all methods": {"on_each_member's_sign": {"agree": 2, "disagree": 0}, "on_each_pair's_order": {"agree": 1, "disagree": 0}}, "HSE06-D3(BJ) against r²SCAN+rVV10": {"on_each_member's_sign": {"agree": 2, "disagree": 0}, "on_each_pair's_order": {"agree": 1, "disagree": 0}, "mean_difference": -0.01, "mean_absolute_difference_as_percent_of_the_mean_size": 6.1, "mean_absolute_difference_in_changes_between_members_as_percent_of_their_mean_size": 15.2}, "rev-vdW-DF2 against r²SCAN+rVV10": {"on_each_member's_sign": {"agree": 2, "disagree": 0}, "on_each_pair's_order": {"agree": 1, "disagree": 0}, "mean_difference": -0.33, "mean_absolute_difference_as_percent_of_the_mean_size": 28.7, "mean_absolute_difference_in_changes_between_members_as_percent_of_their_mean_size": 17.4}, "ωB97M-V against r²SCAN+rVV10": {"on_each_member's_sign": {"agree": 2, "disagree": 0}, "on_each_pair's_order": {"agree": 1, "disagree": 0}, "mean_difference": 0.05, "mean_absolute_difference_as_percent_of_the_mean_size": 4.3, "mean_absolute_difference_in_changes_between_members_as_percent_of_their_mean_size": 2.2}, "RPBE against r²SCAN+rVV10": {"on_each_member's_sign": {"agree": 2, "disagree": 0}, "on_each_pair's_order": {"agree": 1, "disagree": 0}, "mean_difference": -0.88, "mean_absolute_difference_as_percent_of_the_mean_size": 76.5, "mean_absolute_difference_in_changes_between_members_as_percent_of_their_mean_size": 69.6}}}]}